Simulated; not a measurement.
{"series": "Reactions of Ru(PF3)4 in the gas: oxidative addition", "what_changes": "the other molecule", "about": "These values are gathered from the members' own records, and the series may have further members that aren't given here. A pair of members is compared in the methods that have both. The methods disagree on it if two put it in opposite orders, each by more than any stated margin, and it's otherwise too close to tell if one is within that margin. Signs are counted likewise. A percentage is null where the mean size is within the margin. Agreement between methods doesn't show that they're right.", "quantities": [{"quantity": "the reaction's enthalpy at 298 K, in kJ/mol", "methods_and_checks": ["Single points in def2-TZVPD in PySCF, on ωB97X-D3(BJ) structures (or in a few cases ωB97X-V's) that the learned potential OrbMol-v2 proposed, with harmonic thermal terms. Each is one reaction of free molecules in the gas, which was listed by rule, and the pair may react faster in another way. Against measurements on small molecules, ωB97M-V missed three of our five marks. Its reaction enthalpies are off by 7 kJ/mol on average (8%) in 27 cases with no transition metal, which passed, and by 20 (24%) in 14 with one, which missed. Its 16 rates of abstraction are off threefold on average, which passed. Its 12 other rates are off twentyfold, and their changes between like cases by 106%, which missed. The worst are its only two of transition metals: Ti(NMe2)4 with NH3 is ten million times too slow, for no known reason, and Fe(CO)4 with H2, which changes spin, 20,000 times too fast. Its 20 activation energies are off by 7 kJ/mol (42%), which missed. In that order CCSD(T), which lacks that Ti case, is off by 6%, 16%, elevenfold, eightfold and 21%. Four more cases have no calculated rate. Nearly all the rates are of silanes and germanes, and none is of Mo, W, Ru, Rh or Ir, nor of an exchange between centres, a silylation, an addition to an oxo or a transfer of O."], "members": [{"member": "Ru(PF3)4 + CH4 → RuH(CH3)(PF3)4", "note": "Its own record has doubts.", "ωB97M-V": -82.9, "PW6B95-D3(BJ)": -53.6, "PBE0-D3(BJ)": -68.4, "r²SCAN-D4": -72.3}, {"member": "Ru(PF3)4 + H2 → RuH2(PF3)4", "note": "Its own record has doubts.", "ωB97M-V": -175.8, "PW6B95-D3(BJ)": -145.2, "PBE0-D3(BJ)": -164.7, "r²SCAN-D4": -164.3}, {"member": "Ru(PF3)4 + HCl → RuHCl(PF3)4", "note": "Its own record has doubts.", "ωB97M-V": -187.6, "PW6B95-D3(BJ)": -164.8, "PBE0-D3(BJ)": -172.7, "r²SCAN-D4": -182.6}], "agreement": {"margin": 4.0, "all methods": {"on_each_member's_sign": {"agree": 3, "disagree": 0}, "on_each_pair's_order": {"agree": 3, "disagree": 0}}, "PW6B95-D3(BJ) against ωB97M-V": {"on_each_member's_sign": {"agree": 3, "disagree": 0}, "on_each_pair's_order": {"agree": 3, "disagree": 0}, "mean_difference": 27.6, "mean_absolute_difference_as_percent_of_the_mean_size": 18.5, "mean_absolute_difference_in_changes_between_members_as_percent_of_their_mean_size": 7.4}, "PBE0-D3(BJ) against ωB97M-V": {"on_each_member's_sign": {"agree": 3, "disagree": 0}, "on_each_pair's_order": {"agree": 3, "disagree": 0}, "mean_difference": 13.5, "mean_absolute_difference_as_percent_of_the_mean_size": 9.1, "mean_absolute_difference_in_changes_between_members_as_percent_of_their_mean_size": 3.6}, "r²SCAN-D4 against ωB97M-V": {"on_each_member's_sign": {"agree": 3, "disagree": 0}, "on_each_pair's_order": {"agree": 3, "disagree": 0}, "mean_difference": 9.03, "mean_absolute_difference_as_percent_of_the_mean_size": 6.1, "mean_absolute_difference_in_changes_between_members_as_percent_of_their_mean_size": 6.2}}}, {"quantity": "the enthalpy of the fastest path's highest saddle over the free reactants at 298 K, in kJ/mol", "methods_and_checks": ["Single points in def2-TZVPD in PySCF, on ωB97X-D3(BJ) structures (or in a few cases ωB97X-V's) that the learned potential OrbMol-v2 proposed, with harmonic thermal terms. Each is one reaction of free molecules in the gas, which was listed by rule, and the pair may react faster in another way. Against measurements on small molecules, ωB97M-V missed three of our five marks. Its reaction enthalpies are off by 7 kJ/mol on average (8%) in 27 cases with no transition metal, which passed, and by 20 (24%) in 14 with one, which missed. Its 16 rates of abstraction are off threefold on average, which passed. Its 12 other rates are off twentyfold, and their changes between like cases by 106%, which missed. The worst are its only two of transition metals: Ti(NMe2)4 with NH3 is ten million times too slow, for no known reason, and Fe(CO)4 with H2, which changes spin, 20,000 times too fast. Its 20 activation energies are off by 7 kJ/mol (42%), which missed. In that order CCSD(T), which lacks that Ti case, is off by 6%, 16%, elevenfold, eightfold and 21%. Four more cases have no calculated rate. Nearly all the rates are of silanes and germanes, and none is of Mo, W, Ru, Rh or Ir, nor of an exchange between centres, a silylation, an addition to an oxo or a transfer of O."], "members": [{"member": "Ru(PF3)4 + CH4 → RuH(CH3)(PF3)4", "note": "Its own record has doubts.", "ωB97M-V": 8.0, "PW6B95-D3(BJ)": 32.7, "PBE0-D3(BJ)": 14.9, "r²SCAN-D4": 12.2}, {"member": "Ru(PF3)4 + HCl → RuHCl(PF3)4", "note": "Its own record has doubts.", "ωB97M-V": -49.8, "PW6B95-D3(BJ)": -37.3, "PBE0-D3(BJ)": -47.5, "r²SCAN-D4": -58.4}], "agreement": {"margin": 4.0, "all methods": {"on_each_member's_sign": {"agree": 2, "disagree": 0}, "on_each_pair's_order": {"agree": 1, "disagree": 0}}, "PW6B95-D3(BJ) against ωB97M-V": {"on_each_member's_sign": {"agree": 2, "disagree": 0}, "on_each_pair's_order": {"agree": 1, "disagree": 0}, "mean_difference": 18.6, "mean_absolute_difference_as_percent_of_the_mean_size": 64.4, "mean_absolute_difference_in_changes_between_members_as_percent_of_their_mean_size": 21.1}, "PBE0-D3(BJ) against ωB97M-V": {"on_each_member's_sign": {"agree": 2, "disagree": 0}, "on_each_pair's_order": {"agree": 1, "disagree": 0}, "mean_difference": 4.6, "mean_absolute_difference_as_percent_of_the_mean_size": 15.9, "mean_absolute_difference_in_changes_between_members_as_percent_of_their_mean_size": 8.0}, "r²SCAN-D4 against ωB97M-V": {"on_each_member's_sign": {"agree": 2, "disagree": 0}, "on_each_pair's_order": {"agree": 1, "disagree": 0}, "mean_difference": -2.2, "mean_absolute_difference_as_percent_of_the_mean_size": 22.1, "mean_absolute_difference_in_changes_between_members_as_percent_of_their_mean_size": 22.1}}}]}